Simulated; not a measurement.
{"formula": "CaWB3", "space_group": "P2_1/m", "property": "orbital make-up of the electronic states", "method": {"name": "r²SCAN, with Löwdin's projections of the states", "program": "our DFT code", "known_error": "In our tests on 61 crystals, our DFT code and VASP agreed within 0.05 eV on a centre and 1 point on a share nine times in ten, but another choice of orbitals often changes a share by 10 to 60% of itself, and typically moves a centre by 0.1 eV, or by 0.3 for an early metal's d and 0.7 for a metal's p."}, "notes": ["Our DFT code projects the states on free atoms' orbitals, made orthogonal by Löwdin's method, and our own script averages over energy, so counts and shares are approximate.", "A shell's centre is the mean energy of the middle 80% of its filled states, over all its element's atoms, and its marks are the means around their 10% and 90% points. Its count includes its share of the bonds, so a formally empty shell has one too.", "Energies are from the Fermi level, and states are counted down to −17 eV. A shell may have gaps between its marks, so its centre is a mean and needn't be a level. Weight in a distant band can pull a mark far out, and the centre too.", "Densities of states are of both spins, and are converged to about 5%, except beside narrow peaks and in dips. Those at the Fermi level are averaged over about 0.1 eV, so beside a steep edge they take in its tail.", "The rest of the states lies in shells that aren't named, such as most elements' outer s, or in no orbital, as between the atoms. Most metals' empty p shells aren't projected on, so their neighbours' counts and shares take in part of that weight.", "The empty d shell of Ca is projected on for the shares, and not for the counts.", "The d shell of Ca is wide enough to take in part of the neighbours' states, so its weight at the Fermi level can be too high.", "These states are calculated without spin–orbit coupling, which would split W 5d."], "structure": {"cell": {"a": 5.491, "b": 3.09, "c": 6.927, "beta": 103.09}, "sites": [["Ca", "2e", 0.1682, 0.25, 0.2053], ["W", "2e", 0.3158, 0.25, 0.716], ["B", "2e", 0.5691, 0.25, 0.0331], ["B", "2e", 0.5887, 0.25, 0.5097], ["B", "2e", 0.9171, 0.25, 0.5099]], "relaxed_in": "r²SCAN", "starting_structure": "a guess, made by putting other elements into another crystal's structure, and relaxing or resizing it with learned potentials"}, "values": {"filled_shells": {"W 5d": {"electrons_per_atom": 4.9, "centre_eV": -3.42, "lower_mark_eV": -7.9, "upper_mark_eV": -0.8}, "B 2p": {"electrons_per_atom": 2.6, "centre_eV": -4.64, "lower_mark_eV": -9.3, "upper_mark_eV": -1.6}}, "states_at_the_fermi_level_per_eV_per_atom": 0.24, "mean_states_per_eV_per_atom_in_ranges_from_the_fermi_level": {"−1.5 to 0 eV": 0.28, "−0.3 to 0 eV": 0.26, "0 to 0.3 eV": 0.26, "0 to 1.5 eV": 0.26}, "shares_at_the_fermi_level_percent": {"W 5d": 46, "Ca 3d": 23, "B 2p": 22, "the rest": 9}, "states_at_the_fermi_level_per_eV_per_atom_of_its_element": {"Ca 3d": 0.27, "W 5d": 0.55, "B 2p": 0.088}}, "ground_state": {"method": "r²SCAN", "program": "our DFT code", "energy_above_hull_meV_per_atom": 0, "magnetic_order": "none"}, "notes_on_the_results": {"notes": ["Within 1.5 eV of the Fermi level the density of states, per eV and atom and averaged over about 0.1 eV, is highest (0.48) at the lower end of that range. Within 1.5 eV of the Fermi level it is lowest (0.18) at +0.80 eV."]}, "run_times": {"this_property": ["Our DFT code, r²SCAN single point with density of states, 2 runs (10 atoms, 504 k-points, 2,520-point k-mesh for the density of states): 26 to 29 s each on 16 vCPUs (AMD EPYC).", "Of these, the runs added for the analysis of the shells (methods run: r²SCAN) used 6.9 vCPU-minutes.", "Of these, the runs added for the analysis of the Fermi level (methods run: r²SCAN) used 7.7 vCPU-minutes.", "A calculation may also rest on runs that weren't added for it."]}}